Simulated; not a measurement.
{"formula": "Sr(H2S)(SH)2", "space_group": "Pmc2_1", "property": "orbital make-up of the electronic states", "method": {"name": "r²SCAN+rVV10, with Löwdin's projections of the states", "program": "our DFT code", "known_error": "In our tests on 61 crystals, our DFT code and VASP agreed within 0.05 eV on a centre and 1 point on a share nine times in ten, but another choice of orbitals often changes a share by 10 to 60% of itself, and typically moves a centre by 0.1 eV, or by 0.3 for an early metal's d and 0.7 for a metal's p."}, "notes": ["Our DFT code projects the states on free atoms' orbitals, made orthogonal by Löwdin's method, and our own script averages over energy, so counts and shares are approximate.", "A shell's centre is the mean energy of the middle 80% of its filled states, over all its element's atoms, and its marks are the means around their 10% and 90% points. Its count includes its share of the bonds, so a formally empty shell has one too.", "Energies are from the valence-band top, and states are counted down to −12 eV, or −17 for S 3p. A shell may have gaps between its marks, so its centre is a mean and needn't be a level. Weight in a distant band can pull a mark far out, and the centre too.", "The shares of the highest filled and the lowest empty state are means over any states that are degenerate with them. Those within 0.3 eV can differ, since a flatter band nearby can outweigh that state.", "The rest of the states lies in shells that aren't named, such as most elements' outer s, or in no orbital, as between the atoms. Most metals' empty p shells aren't projected on, so their neighbours' counts and shares take in part of that weight.", "The empty d shell of Sr is projected on for the shares, and not for the counts.", "The d shell of Sr is wide enough to take in part of the neighbours' states, so its weight in the filled states can be too high.", "The remaining notes are on the crystal's structure and ground state.", "The gap in r²SCAN+rVV10 is typically 20 to 30% too narrow, by our tests."], "structure": {"cell": {"a": 4.279, "b": 7.86, "c": 8.054}, "sites": [["Sr", "2a", 0, 0.126, 0], ["H", "2b", 0.5, 0.2094, 0.346], ["H", "2b", 0.5, 0.4674, 0.8557], ["H", "4c", 0.2274, 0.3735, 0.5926], ["S", "2a", 0, 0.2558, 0.6308], ["S", "2b", 0.5, 0.0525, 0.2794], ["S", "2b", 0.5, 0.3997, 0.0093]], "relaxed_in": "r²SCAN+rVV10", "starting_structure": "a guess, made by putting other elements into another crystal's structure, and relaxing or resizing it with learned potentials"}, "values": {"filled_shells": {"H 1s": {"electrons_per_atom": 0.6, "centre_eV": -5.22, "lower_mark_eV": -11.0, "upper_mark_eV": -3.5}, "S 3p": {"electrons_per_atom": 4.8, "centre_eV": -1.9, "lower_mark_eV": -5.0, "upper_mark_eV": -0.2}}, "shares_within_0.3_eV_of_the_valence_band_top_percent": {"S 3p": 93, "Sr 4d": 5, "the rest": 2}, "shares_within_0.3_eV_of_the_conduction_band_bottom_percent": {"H 1s": 35, "Sr 4d": 24, "S 3p": 21, "the rest": 21}, "shares_of_the_highest_filled_state_percent": {"S 3p": 94, "Sr 4d": 5, "the rest": 1}, "shares_of_the_lowest_empty_state_percent": {"H 1s": 38, "Sr 4d": 22, "S 3p": 21, "the rest": 20}}, "ground_state": {"method": "r²SCAN+rVV10", "program": "our DFT code", "energy_above_hull_meV_per_atom": 0, "magnetic_order": "none"}, "run_times": {"this_property": ["Our DFT code, r²SCAN+rVV10 single point with density of states, 2 runs (16 atoms, 72 k-points, 637-point k-mesh for the density of states): 29 to 31 s each on 16 vCPUs (Intel Xeon).", "Of these, the runs added for the analysis of the shells (methods run: r²SCAN+rVV10) used 7.7 vCPU-minutes.", "Of these, the runs added for the analysis of the band edges (methods run: r²SCAN+rVV10) used 8.3 vCPU-minutes.", "A calculation may also rest on runs that weren't added for it."]}}